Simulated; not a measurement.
{"formula": "SrCu4Zn9", "space_group": "I4/mcm", "property": "Bader charges", "method": {"name": "r²SCAN, with Bader's analysis of the density", "program": "our DFT code", "known_error": "In our tests on over 100 crystals, our DFT code's and VASP's mean charges of an element differed by 0.01 e in the median, and by about 0.3 e at most, in perchlorates, where our DFT code's match a calculation with all the electrons."}, "notes": ["A Bader charge is not an oxidation state: in a salt it's usually smaller, and in an alloy it also counts how the atoms share the space.", "Our own script averages the atoms' charges, and gives any maximum of the density on a bond between two like atoms of a non-metal or metalloid to those atoms.", "Electrons between the atoms, as in an electride, count as an atom's unless the density has a maximum there."], "values": {"mean_charges_e": {"Sr": 1.42, "Cu": -0.31, "Zn": -0.02}, "mean_basin_volumes_Å3": {"Sr": 18.9, "Cu": 14.8, "Zn": 14.7}}, "structure": {"cell": {"a": 8.449, "c": 11.818}, "sites": [["Sr", "4a", 0, 0, 0.25], ["Cu", "16l", 0.1762, 0.6762, 0.1118], ["Zn", "4d", 0, 0.5, 0], ["Zn", "16k", 0.0647, 0.2012, 0], ["Zn", "16l", 0.1248, 0.6248, 0.3153]], "relaxed_in": "r²SCAN", "starting_structure": "a guess, made by putting other elements into another crystal's structure, and relaxing or resizing it with learned potentials"}, "ground_state": {"method": "r²SCAN", "program": "our DFT code", "energy_above_hull_meV_per_atom": 0, "magnetic_order": "none"}, "run_times": {"this_property": ["Our DFT code, r²SCAN single point with Bader charges (28 atoms, 6×6×6 k-mesh): 54 s on 16 vCPUs (Intel Xeon)."]}}